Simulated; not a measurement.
{"formula": "BeCN2", "space_group": "I-42d", "property": "Raman spectrum", "method": {"name": "harmonic modes at Γ, from force constants, Born charges and Raman tensors by perturbation theory in r²SCAN, with Placzek's formula for a powder's areas at 532 nm and 300 K, off resonance", "program": "The DFT code, with our own scripts for the modes, their symmetries and their areas", "known_error": "In our tests on 40 insulators, half of 110 measured Raman lines were met within 1.4%, and nine in ten within 7%; the line of largest area was the one that is measured strongest in 8 of 10 crystals (whose spectra we took from memory), and no efficiency was set against a measured one."}, "notes": ["Strongest means of largest area. Widths aren't calculated, and a narrow line may stand taller.", "Only a few kinds of bond are examined in naming a mode's motion, so it may also stretch others.", "The remaining notes are on the crystal's structure and ground state.", "The gap in r²SCAN is typically 20 to 30% too narrow, by our tests."], "caution": "The crystal's structure or ground state is in some doubt; see the notes after the results.", "values": {"lines_allowed_by_symmetry": 27, "strongest_line_cm-1": 1384, "strongest_line_percent_of_area": 52, "strongest_line_efficiency_1e-9_per_cm_per_sr": 270, "total_efficiency_1e-9_per_cm_per_sr": 520, "lines": [{"frequency_cm-1": 143, "symmetry": "B2", "area_percent_of_strongest": "<1", "kinetic_energy_and_motion": "N 61%, C 28%; shifts CN₂ groups"}, {"frequency_cm-1": 193, "symmetry": "E", "area_percent_of_strongest": "<1", "kinetic_energy_and_motion": "N 62%, C 27%; shifts CN₂ groups"}, {"frequency_cm-1": 226, "symmetry": "A1", "area_percent_of_strongest": 7, "kinetic_energy_and_motion": "N 61%, Be 22%, C 17%"}, {"frequency_cm-1": 279, "symmetry": "B2", "area_percent_of_strongest": 3, "kinetic_energy_and_motion": "N 75%, Be 25%; turns CN₂ groups"}, {"frequency_cm-1": 309, "symmetry": "E", "area_percent_of_strongest": 11, "kinetic_energy_and_motion": "N 88%; turns CN₂ groups"}, {"frequency_cm-1": 343, "symmetry": "A1", "area_percent_of_strongest": 4, "kinetic_energy_and_motion": "N 85%, C 15%"}, {"frequency_cm-1": 345, "symmetry": "B1", "area_percent_of_strongest": 2, "kinetic_energy_and_motion": "N 89%; turns CN₂ groups"}, {"frequency_cm-1": 383, "symmetry": "E", "area_percent_of_strongest": 21, "kinetic_energy_and_motion": "N 74%, C 18%"}, {"frequency_cm-1": 457, "symmetry": "E", "area_percent_of_strongest": 8, "kinetic_energy_and_motion": "N 72%, C 17%; turns CN₂ groups"}, {"frequency_cm-1": 480, "symmetry": "B1", "area_percent_of_strongest": 3, "kinetic_energy_and_motion": "C 51%, N 48%; shifts CN₂ groups"}, {"frequency_cm-1": 508, "symmetry": "B2", "area_percent_of_strongest": 1, "kinetic_energy_and_motion": "Be 62%, N 24%; stretches Be–N"}, {"frequency_cm-1": 526, "symmetry": "E", "area_percent_of_strongest": "<1", "kinetic_energy_and_motion": "Be 64%, C 29%; stretches Be–N"}, {"frequency_cm-1": 573, "symmetry": "A1", "area_percent_of_strongest": 10, "kinetic_energy_and_motion": "Be 66%, C 28%; stretches Be–N"}, {"frequency_cm-1": 620, "symmetry": "E", "area_percent_of_strongest": 4, "kinetic_energy_and_motion": "Be 80%; stretches Be–N"}, {"frequency_cm-1": 626, "symmetry": "B2", "area_percent_of_strongest": "<1", "kinetic_energy_and_motion": "C 44%, Be 30%, N 26%; turns CN₂ groups"}, {"frequency_cm-1": 651, "symmetry": "B1", "area_percent_of_strongest": "<1", "kinetic_energy_and_motion": "Be 73%, N 18%; stretches Be–N"}, {"frequency_cm-1": 651, "symmetry": "E", "area_percent_of_strongest": 1, "kinetic_energy_and_motion": "Be 64%, N 18%, C 18%; stretches Be–N"}, {"frequency_cm-1": 724, "symmetry": "E", "area_percent_of_strongest": "<1", "kinetic_energy_and_motion": "N 46%, C 30%, Be 24%; turns CN₂ groups"}, {"frequency_cm-1": 725, "symmetry": "A1", "area_percent_of_strongest": 1, "kinetic_energy_and_motion": "N 48%, C 39%; bends CN₂ groups"}, {"frequency_cm-1": 741, "symmetry": "E", "area_percent_of_strongest": "<1", "kinetic_energy_and_motion": "C 43%, N 39%, Be 18%; bends CN₂ groups"}, {"frequency_cm-1": 752, "symmetry": "B2", "area_percent_of_strongest": "<1", "kinetic_energy_and_motion": "Be 54%, N 30%, C 16%; stretches Be–N"}, {"frequency_cm-1": 776, "symmetry": "B1", "area_percent_of_strongest": 4, "kinetic_energy_and_motion": "N 46%, C 34%, Be 20%; bends CN₂ groups"}, {"frequency_cm-1": 1368, "symmetry": "B1", "area_percent_of_strongest": "<1", "kinetic_energy_and_motion": "N 99%; stretches C–N symmetrically"}, {"frequency_cm-1": 1376, "symmetry": "E", "area_percent_of_strongest": 11, "kinetic_energy_and_motion": "N 99%; stretches C–N symmetrically"}, {"frequency_cm-1": 1384, "symmetry": "A1", "area_percent_of_strongest": 100, "kinetic_energy_and_motion": "N 100%; stretches C–N symmetrically"}, {"frequency_cm-1": 2141, "symmetry": "B2", "area_percent_of_strongest": "<1", "kinetic_energy_and_motion": "C 73%, N 27%; stretches C–N antisymmetrically"}, {"frequency_cm-1": 2164, "symmetry": "E", "area_percent_of_strongest": "<1", "kinetic_energy_and_motion": "C 71%, N 28%; stretches C–N antisymmetrically"}], "optical_modes_by_where_symmetry_allows_them": {"Raman": "5A1 + 5B1", "Raman and infrared": "6B2 + 11E", "neither Raman nor infrared": "7A2"}, "mean_electronic_permittivity": 3.51}, "structure": {"cell": {"a": 7.723, "c": 5.052}, "sites": [["Be", "8d", 0.0525, 0.25, 0.125], ["C", "8d", 0.5625, 0.25, 0.125], ["N", "16e", 0.0708, 0.6977, 0.3977]], "relaxed_in": "r²SCAN", "starting_structure": "a guess, made by putting other elements into another crystal's structure, and relaxing or resizing it with learned potentials"}, "ground_state": {"method": "r²SCAN", "program": "dft", "energy_above_hull_meV_per_atom": 61, "magnetic_order": "none"}, "notes_on_the_results": {"notes": ["In the vibration at 1384 cm⁻¹, with the largest move of an atom taken as 0.1 Å, the first-order changes of length include +0.10 Å for C–N (1.22 Å long) and −0.07 to −0.02 Å for Be–N (1.72 to 1.78 Å long, and changing most at 1.72).", "Polar modes are given at their transverse frequencies, with only the Raman area that is scattered within about 15 cm⁻¹ of those. Their longitudinal and oblique waves scatter at other frequencies, up to 2295 cm⁻¹, and are left out of the lines, the total and the shares.", "A separate calculation of its harmonic spectrum, by frozen waves, found no imaginary mode at its own wavevectors.", "The remaining notes are on the crystal's structure and ground state.", "The crystal lies 61 meV per atom above another structure of this formula, one from our own calculations in space group Cmc2_1."]}, "run_times": {"this_property": ["r²SCAN DFPT Γ-point phonons, permittivity and Born charges with their ground state (16 atoms, 81 k-points, further k-points of its own for the field's response): 21 s on 16 vCPUs (AMD EPYC).", "r²SCAN DFPT Raman tensors and χ⁽²⁾ with their ground state (16 atoms, 3×3×3 k-mesh, 4×4×4 k-mesh for the density and further k-points of its own for the field's response): 21 s on 16 vCPUs (AMD EPYC).", "Together these used 11 vCPU-minutes."]}}